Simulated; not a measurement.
{"material": "I4/mmm Y₂BiO₂(001) on I-4 Cu₂ZnSnSe₄(100)", "family": "metals on semiconductors and insulators", "design": {"substrate": "Cu2ZnSnSe4", "film": "Y2BiO2", "fit": 1}, "method": "One abrupt interface between two stoichiometric slabs in vacuum, at 0 K, with the film strained to the substrate. Indices are on the axes of each space group's standard setting. Each crystal was relaxed beforehand in r²SCAN+rVV10 in VASP. The learned potential PET-MAD ranked its faces and endings, and with D3 chose the arrangement, and but for magnetic metals and some other magnets set the film's thinning and inner displacements and each slab's far face, which DFT holds as they are. r²SCAN+rVV10 in our DFT code (PAW, 480 eV, dipole correction) relaxed up to 6 Å on each side of the interface, and the same atoms of each slab alone, for up to three pairs of endings. The values are those of the pair with the highest work of separation less the cost of its two cuts, which is the potential's less what the bare slabs gain in DFT. Band edges are those of the unstrained bulk crystals in HSE06, plus any spin–orbit shift from r²SCAN in VASP, lined up by the atoms' potentials in each slab's middle, and followed to the interface along any field there.", "check_against_measurements": {"summary": "The barriers were compared with published measurements on 249 pairs, whatever face was measured and with a pair's two barriers related by its measured gap, and were 0.45 eV off for electrons and 0.53 for holes (root mean square), with the largest misses on wide gaps. Their differences between two substrates under one metal beat predicting none, though for electrons only narrowly without the gaps of over 5 eV, but those between two metals on one substrate didn't: they were 0.44 eV off against 0.38, though 70% of those measured at 0.2 eV or more had the right sign. The works were compared with those of 62 pairs, mostly from liquid drops on ceramics or glass and then raised by 28% (the median by which the solid metals' calculated surface energies exceed their liquids' measured surface tensions), and were 0.76 J/m² too high on average, most of all on nitrides, SiC and diamond, and their differences were worse than predicting none (1.04 against 0.54 J/m²). The dipole is unchecked. Where two metals' barriers were calculated to differ by 0.65 eV or more, the measured difference was typically a third of that, so a ranking of metals is the calculation's, and may not hold in real contacts. The 25 electron barriers that were calculated at 0.6 eV or less, with 1.5 eV or more for holes, were 0.5 eV too low on average. About a fifth of the library was added after this comparison: most of its magnets, ordered alloys and semimetals, every crystal of over 24 atoms, and those with Pr, Nd or a noble gas. Eleven electron barriers with those metals, seven of them Cr's, were then 0.77 eV off, or 0.43 without Cr on BN, which was 2.2 eV too low. Three more were stopped unfinished.", "properties": {"electron barrier": {"bar": "missed, with an error in a change of substrate of 0.63 eV, against a bar of 0.40 and 1.31 for predicting no change", "least_change_taken_as_resolved": "0.65 eV"}, "hole barrier": {"bar": "missed, with an error in a change of substrate of 0.80 eV, against a bar of 0.40 and 1.71 for predicting no change", "least_change_taken_as_resolved": "0.8 eV"}}, "failed": {"a barrier's change between two metals on one substrate": "an error of 0.44 eV, against a bar of 0.40 and 0.38 for predicting no change", "work of separation": "an error in a change of 1.04 J/m², against a bar of 0.45 and 0.54 for predicting no change"}}, "warnings": ["Nothing tests how far the two crystals would react in time, or whether this interface could be grown. Other faces, endings or oxygen contents can give very different values."], "caution": "Some of these results are doubtful; see the notes after them.", "substrate": {"formula": "Cu2ZnSnSe4", "space_group": "I-4", "lattice_lengths_A": [5.678, 5.678, 11.33], "face": "(100)", "cells_in_the_ending": 1, "outer_planes_before_relaxing": "Se₂, Cu₂ZnSn at 1.5 Å, Se₄ at 2.9 Å (the cut goes through a plane of Se₄, and leaves it partly filled, with Se₂)", "on_the_relaxed_bare_face": "each element's outermost atom lies at a depth of 0.0 Å for Se, 1.2 Å for Sn, 1.5 Å for Zn and 1.7 Å for Cu", "hse06_gap_eV": 0.76, "r2scan_rvv10_gap_without_spin_orbit_coupling_eV": 0.08, "spin_orbit_coupling_included": true, "bare_ionisation_energy_eV": 5.33, "bare_electron_affinity_eV": 4.57}, "film": {"formula": "Y2BiO2", "space_group": "I4/mmm", "lattice_lengths_A": [3.855, 3.855, 13.401], "face": "(001)", "cells_in_the_ending": 1, "outer_planes_before_relaxing": "Y, O₂ at 1.1 Å, Y at 2.2 Å", "on_the_relaxed_bare_face": "each element's outermost atom lies at a depth of 0.0 Å for Y, 0.8 Å for O and 4.0 Å for Bi", "note": "The lattice lengths are the unstrained crystal's, and the bare levels the strained film's.", "bare_work_function_eV": 3.72}, "fit": "4 cells of Y₂BiO₂(001) on 1 of Cu₂ZnSnSe₄(100), with [1-10] along [010], in 64.3 Å² and 104 atoms; the film is strained by +4.2% and +3.9% in the plane and −2.5% along its normal", "values": {"electron_barrier_eV": 0.47, "hole_barrier_eV": 0.29, "work_of_separation_J_per_m2": 2.32, "shortest_distance_across_A": 2.87, "interface_dipole_eV": -1.31}, "standard_errors": {"electron_barrier_eV": 0.2, "hole_barrier_eV": 0.2, "interface_dipole_eV": 0.2}, "definitions": {"electron_barrier_eV": "The substrate's conduction edge less the Fermi level.", "hole_barrier_eV": "The Fermi level less the substrate's valence edge.", "work_of_separation_J_per_m2": "The energy to part the interface into two relaxed slabs, with the film still strained.", "shortest_distance_across_A": "The shortest distance between an atom of the substrate and one of the film.", "interface_dipole_eV": "How far joining raises the film's levels against the substrate's, from where a common vacuum level puts them.", "standard_errors": "Rough allowances for tied endings, a field in a slab, charge in r²SCAN's bands or a semimetal's gap on the k-mesh. They aren't statistical, and leave out the method's own error."}, "search": ["the learned potential PET-MAD, with D3's dispersion, relaxed 32 placings of 4 pairs of endings, and has a work of separation of 2.48 J/m² for this one", "Cu₂ZnSnSe₄ ends, before relaxing and in one cell of its face, in Se₂, Cu₂ZnSn at 1.5 Å, Se₄ at 2.9 Å (the cut goes through a plane of Se₄, and leaves it partly filled, with Se₂)", "Y₂BiO₂ ends, before relaxing and in one cell of its face, in Y, O₂ at 1.1 Å, Y at 2.2 Å"], "other_endings": ["in the same DFT with Cu₂ZnSnSe₄ ending in another arrangement of the same planes, which ranks 0.21 J/m² behind: electron barrier 0.29 eV, hole barrier 0.48 eV, dipole −1.80 eV and work of separation 2.08 J/m², with a bare ionisation energy of 6.00 eV for Cu₂ZnSnSe₄ and Y–Se nearest across (its joined cell's furthest atom, of Se, moved 4.19 Å; less sure, for charge in r²SCAN's own bands, a rearranged joined cell and the start of a reaction or of mixing)", "in the same DFT with Y₂BiO₂ ending in Bi, Y at 2.2 Å, which ranks 1.01 J/m² behind: electron barrier 0.15 eV, hole barrier 0.62 eV, dipole −0.22 eV and work of separation 1.18 J/m², with a bare work function of 4.49 eV for Y₂BiO₂ and Bi–Se nearest across (its joined cell's furthest atom, of Bi, moved 2.66 Å; less sure, for charge in r²SCAN's own bands, a rearranged joined cell, a rearranged bare slab and the start of a reaction or of mixing)"], "bonding": "shortest distance across 2.87 Å (Y–Se, the film's atom first); contacts within 1.17 times their covalent radii and 0.7 Å of both atoms' shortest: Y–Se 12.4 per nm² at 2.87–3.44 Å, Y–Cu 3.1 per nm² at 3.44–3.60 Å, Y–Sn 3.1 per nm² at 3.45–3.58 Å", "structure": {"cell_A": [[5.678, 0.0, 0.0], [0.0, 11.33, 0.0], [0.0, 0.0, 50.4]], "symbols": "Se Se Cu Cu Zn Sn Se Se Se Se Cu Cu Zn Sn Se Se Se Se Cu Cu Zn Sn Se Se Se Se Cu Cu Zn Sn Se Se Se Se Cu Cu Zn Sn Se Se Se Se Cu Cu Zn Sn Se Se Se Se Cu Cu Zn Sn Se Se Se Se Cu Cu Zn Sn Se Se Bi Y O O Y Bi Y O O Y Bi Y O O Y Bi Y O O Y Bi Y O O Y Bi Y O O Y Bi Y O O Y Bi Y O O Y", "substrate_atoms": 64, "positions_from_the_learned_potential_A": [[4.84, 0.91, 7.75], [0.96, 10.59, 7.62], [2.75, 5.53, 10.0], [0.47, 9.15, 9.35], [2.81, 0.1, 9.13], [0.59, 3.03, 8.83], [1.23, 7.16, 10.42], [4.25, 9.96, 10.5], [4.37, 4.07, 10.53], [1.51, 1.42, 10.7], [5.67, 11.32, 11.92], [2.87, 2.86, 11.99], [5.6, 5.61, 11.95], [2.83, 8.49, 12.01], [4.21, 1.36, 13.3], [1.52, 4.31, 13.34], [1.32, 9.97, 13.45], [4.31, 7.02, 13.49], [2.84, 5.67, 14.81], [0.0, 8.5, 14.81], [2.84, 11.33, 14.81], [0.0, 2.83, 14.81], [1.37, 7.02, 16.14], [4.36, 9.97, 16.18], [4.16, 4.31, 16.29], [1.47, 1.36, 16.33], [0.0, 0.0, 17.65], [2.84, 2.83, 17.65], [0.0, 5.67, 17.65], [2.84, 8.5, 17.65], [4.21, 1.36, 18.98], [1.52, 4.31, 19.02], [1.32, 9.97, 19.13], [4.31, 7.02, 19.17], [2.84, 5.67, 20.49], [0.0, 8.5, 20.49], [2.84, 0.0, 20.49], [0.0, 2.83, 20.49], [1.37, 7.02, 21.81], [4.36, 9.97, 21.86], [4.16, 4.31, 21.97], [1.47, 1.36, 22.01], [0.0, 0.0, 23.33], [2.84, 2.83, 23.33], [0.0, 5.67, 23.33], [2.84, 8.5, 23.33], [4.21, 1.36, 24.65], [1.52, 4.31, 24.7], [1.35, 10.01, 24.83], [4.36, 7.05, 24.83], [3.03, 5.51, 26.07], [0.06, 8.48, 26.17], [3.2, 11.06, 25.96], [0.38, 2.45, 26.35], [1.53, 6.97, 27.26], [4.45, 9.89, 27.62], [4.2, 4.05, 27.55], [2.32, 0.74, 29.56], [0.41, 11.17, 28.64], [2.65, 3.06, 29.06], [5.66, 5.67, 28.59], [2.4, 8.67, 29.01], [1.28, 4.55, 30.35], [4.37, 7.17, 30.13], [1.08, 10.36, 42.78], [3.92, 10.35, 40.35], [5.34, 8.94, 39.31], [5.34, 0.44, 39.31], [1.08, 10.36, 38.28], [3.93, 10.36, 36.11], [1.05, 10.37, 33.88], [5.33, 0.45, 32.69], [5.33, 8.97, 32.81], [3.86, 10.36, 31.8], [1.08, 4.7, 42.78], [3.92, 4.69, 40.35], [5.34, 3.27, 39.31], [5.34, 6.11, 39.31], [1.08, 4.69, 38.28], [3.93, 4.69, 36.11], [1.1, 4.66, 34.01], [5.36, 6.11, 33.04], [5.33, 3.27, 32.92], [3.94, 4.76, 31.94], [3.91, 1.87, 42.78], [1.08, 1.86, 40.35], [2.5, 0.44, 39.31], [2.5, 3.27, 39.31], [3.92, 1.86, 38.28], [1.09, 1.86, 36.11], [3.97, 1.83, 33.95], [2.56, 3.26, 32.95], [2.52, 0.43, 32.88], [1.15, 1.95, 31.89], [3.91, 7.53, 42.78], [1.08, 7.52, 40.35], [2.5, 6.11, 39.31], [2.5, 8.94, 39.31], [3.92, 7.52, 38.28], [1.09, 7.52, 36.11], [3.92, 7.59, 33.97], [2.48, 8.95, 32.79], [2.53, 6.12, 33.01], [1.06, 7.41, 31.93]], "relaxed_positions_A": [[4.84, 0.91, 7.75], [0.96, 10.59, 7.62], [2.75, 5.53, 10.0], [0.47, 9.15, 9.35], [2.81, 0.1, 9.13], [0.59, 3.03, 8.83], [1.23, 7.16, 10.42], [4.25, 9.96, 10.5], [4.37, 4.07, 10.53], [1.51, 1.42, 10.7], [5.67, 11.32, 11.92], [2.87, 2.86, 11.99], [5.6, 5.61, 11.95], [2.83, 8.49, 12.01], [4.21, 1.36, 13.3], [1.52, 4.31, 13.34], [1.32, 9.97, 13.45], [4.31, 7.02, 13.49], [2.84, 5.67, 14.81], [0.0, 8.5, 14.81], [2.84, 11.33, 14.81], [0.0, 2.83, 14.81], [1.37, 7.02, 16.14], [4.36, 9.97, 16.18], [4.16, 4.31, 16.29], [1.47, 1.36, 16.33], [0.0, 0.0, 17.65], [2.84, 2.83, 17.65], [0.0, 5.67, 17.65], [2.84, 8.5, 17.65], [4.21, 1.36, 18.98], [1.52, 4.31, 19.02], [1.32, 9.97, 19.13], [4.31, 7.02, 19.17], [2.84, 5.67, 20.49], [0.0, 8.5, 20.49], [2.84, 0.0, 20.49], [0.0, 2.83, 20.49], [1.37, 7.02, 21.81], [4.36, 9.97, 21.86], [4.16, 4.31, 21.97], [1.47, 1.36, 22.01], [0.0, 0.0, 23.33], [2.84, 2.83, 23.33], [0.0, 5.67, 23.33], [2.84, 8.5, 23.33], [4.21, 1.36, 24.65], [1.52, 4.31, 24.7], [1.34, 10.01, 24.83], [4.36, 7.05, 24.83], [3.03, 5.5, 26.07], [0.05, 8.47, 26.17], [3.19, 11.07, 25.97], [0.39, 2.44, 26.33], [1.54, 6.97, 27.25], [4.44, 9.88, 27.62], [4.22, 4.04, 27.54], [2.3, 0.74, 29.57], [0.41, 11.14, 28.64], [2.67, 3.05, 29.03], [5.66, 5.68, 28.58], [2.42, 8.67, 29.01], [1.29, 4.53, 30.34], [4.37, 7.15, 30.14], [1.08, 10.37, 42.82], [3.93, 10.36, 40.39], [5.35, 8.95, 39.35], [5.35, 0.45, 39.35], [1.09, 10.36, 38.32], [3.93, 10.36, 36.15], [1.04, 10.37, 33.88], [5.33, 0.45, 32.71], [5.33, 8.97, 32.8], [3.85, 10.38, 31.82], [1.08, 4.71, 42.82], [3.93, 4.7, 40.39], [5.35, 3.28, 39.35], [5.35, 6.11, 39.35], [1.09, 4.7, 38.32], [3.93, 4.7, 36.15], [1.1, 4.67, 34.0], [5.36, 6.11, 33.04], [5.33, 3.27, 32.92], [3.93, 4.76, 31.94], [3.92, 1.87, 42.82], [1.09, 1.86, 40.39], [2.51, 0.45, 39.35], [2.51, 3.28, 39.35], [3.92, 1.86, 38.32], [1.09, 1.87, 36.15], [3.96, 1.84, 33.96], [2.57, 3.26, 32.96], [2.51, 0.44, 32.9], [1.14, 1.95, 31.9], [3.92, 7.54, 42.82], [1.09, 7.53, 40.39], [2.51, 6.11, 39.35], [2.51, 8.95, 39.35], [3.92, 7.53, 38.32], [1.09, 7.53, 36.15], [3.92, 7.59, 33.96], [2.47, 8.96, 32.8], [2.53, 6.13, 33.0], [1.06, 7.42, 31.93]], "largest_force_eV_per_A": 0.023}, "notes_on_the_results": {"known_limit": "Against measurements of liquid metals on crystals with a gap, this method's works of separation did worse than predicting no change. They are those of ideal, clean faces, and can be many times the measured ones, above all on diamond, SiC and nitrides. Our DFT code often warns that a k-mesh, which is shifted off Γ, lacks the crystal's symmetry. For 107 bulk crystals with that warning, the HSE06 gaps were within 0.1 eV of VASP's. Its effect on the slabs is untested. ", "warnings": ["Cu₂ZnSnSe₄'s bare levels, and so the dipole, are those of its partly filled plane, and may be far from a real surface's. So may the line-up, where the crystals hardly bond.", "r²SCAN all but closes Cu₂ZnSnSe₄'s gap, so its edges are less sure.", "The Fermi level has reached r²SCAN's own valence band, whose carriers hold it back, so the barriers are less sure. The edges are read just behind the relaxed atoms.", "The joined cell has rearranged, moving an atom of Se in Cu₂ZnSnSe₄ by 2.1 Å, and another search could end elsewhere.", "The crystals have begun to react or mix, and the values include that. These atoms have lost at least half of their shortest bonds to their own crystal, and are bonded to the other: 1 Se of Cu₂ZnSnSe₄ (from Sn to Y)."]}, "run_times": ["structure search with the learned potential PET-MAD and D3 (104 atoms): 219 s on 16 vCPUs (AMD EPYC).", "r²SCAN+rVV10 potentials and edges of a bulk crystal in our DFT code (8 atoms): 9 s on 16 vCPUs (AMD EPYC).", "HSE06 band edges of a bulk crystal in our DFT code (8 atoms): 23 s on 16 vCPUs (Intel Xeon).", "r²SCAN+rVV10 relaxation of a slab in our DFT code, 5 runs (40 to 104 atoms): 34 to 381 s each on 16 vCPUs (AMD EPYC, Intel Xeon).", "r²SCAN+rVV10 single point of a slab in our DFT code, 5 runs (40 to 104 atoms): 48 to 349 s each on 16 vCPUs (AMD EPYC).", "r²SCAN+rVV10 relaxation of a slab in our DFT code, 2 runs (40 to 104 atoms): 144 to 2,706 s each on 16 vCPUs (AMD EPYC).", "r²SCAN+rVV10 single point of a slab in our DFT code, 2 runs (40 to 104 atoms): 117 to 5,110 s each on 16 vCPUs (AMD EPYC, Intel Xeon)."]}